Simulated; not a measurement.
{"property": "ideal shear strength", "host": "WC", "host_structure": "WC-type", "load": "shear on (1 0 -1 0) along [0 0 0 1]", "series": ["Ideal strengths of WC-type WC", "The ideal strength of WC-type crystals in shear on (1 0 -1 0) along [0 0 0 1]"], "definition": "The crystal's (1 0 -1 0) planes, whose normal is z, are sheared evenly towards [0 0 0 1], which is x, with its atoms and the other five stresses relaxed. The ideal strength is the first peak of the true stress against the engineering strain, along a path that keeps the cell's periodicity and the symmetry that the load leaves. It is an upper bound for a crystal with no defects, and real ones usually fail far below it.", "method": "r²SCAN, PBEsol and RPBE each relaxed the crystal and followed its own path, in VASP 6.6.1 (a patched build), in a cell of 2 atoms with 9,261 k-points and Methfessel–Paxton smearing of 0.2 eV. All values are from plane waves to 600 eV and the PAW datasets W_sv_GW and C_GW_new. Stresses were corrected for the basis's Pulay stress. An optimiser of ours relaxed whatever the load's symmetry leaves free, until what was left should change the stress by about 1% or 0.02 GPa, though a point, even the peak, can be some 6% high where the crystal is about to give way. The highest point was then nudged, within that symmetry, and relaxed again more tightly. A fall of under 2% or 0.12 GPa isn't counted as a peak. The peak is the highest calculated point, so its strain can be off by half a step, and its stress can be about 2% low. The runs had no spin, and at the highest stress a start from parallel moments found no lower state. r²SCAN's path was tested near its highest stress, and further back if it was unstable there. The test took the phonons by finite displacements (Phonopy), at the 16 wavevectors of a supercell of 32 atoms with 192 k-points, and long waves in every direction from the elastic constants under that stress. It misses instabilities at other wavevectors, and any that has healed by that strain. Wavevectors are in the conventional cell's reciprocal vectors. There is no spin–orbit coupling, zero-point motion or temperature.", "known_errors": "On the cases calculated so far, the main method missed its check against published measurements, most of them taken from abstracts or at second hand: a crystal's lowest limit in shear differed from the stress at an indenter's first pop-in by 38% (1.9 GPa) at the median of 22 crystals, and was the higher in 12, and the order was right in 83% of the pairs whose measurements differ by over 30%. In a sample of cases, a finer k-mesh with less smearing moved most peaks by under 1%, but several metals' by up to 7%. Where a curve pauses, the mesh can also decide whether that pause counts as the first peak, and so change the value severalfold. Single points in a second code, our DFT code, on the same structures gave most peak stresses within 2%, and all over 1 GPa within 6%. A metal's first slope is less certain than its peak. ", "peak_stress_GPa": {"r2SCAN": 34.3, "PBEsol": 34.9, "RPBE": 31.1}, "agreement": "The methods span 3.8 GPa, or 11% of their mean size.", "strain_at_the_peak_percent": {"r2SCAN": 15.1, "PBEsol": 15.2, "RPBE": 14.9}, "how_the_path_ends": {"r2SCAN, PBEsol and RPBE": "The stress passes through a smooth peak."}, "earlier_instability": "In r²SCAN no tested phonon or long wave is clearly unstable at a strain of 14.0%, where the stress is 99% of its highest.", "peak_stress_over_modulus_under_this_load_r2SCAN": 0.108, "unstrained_crystal": {"space_group": "P-6m2 (187)", "conventional_cell_to_which_the_indices_refer": {"r2SCAN": {"a_ang": 2.912, "c_ang": 2.836, "gamma": 120.0}, "PBEsol": {"a_ang": 2.899, "c_ang": 2.828, "gamma": 120.0}, "RPBE": {"a_ang": 2.933, "c_ang": 2.857, "gamma": 120.0}}, "modulus_under_this_load_from_the_elastic_constants_r2SCAN_GPa": 318, "the_same_from_a_parabola_through_the_path's_first_three_points_r2SCAN_GPa": 319, "structure_r2SCAN": {"cell_ang": [[0.0, 1.456, 2.522], [0.0, -2.912, 0.0], [2.836, 0.0, 0.0]], "atoms_ang": ["W 0.000 0.000 0.000", "C 1.418 -1.456 0.841"]}}, "path_r2SCAN": {"columns": ["strain_percent", "stress_GPa", "energy_meV_per_atom", "volume_change_percent", "strain_along_z_percent", "the_W–C_bond_that_stretches_most_ang"], "rows": ["0.0 | 0.0 | 0.0 | 0.0 | 0.0 | 2.199", "1.4 | 4.44 | 2.0 | 0.0 | 0.0 | 2.215", "3.5 | 11.0 | 12.6 | 0.1 | 0.1 | 2.24", "7.0 | 21.2 | 49.4 | 0.4 | 0.4 | 2.29", "10.5 | 29.6 | 107.6 | 1.0 | 0.9 | 2.355", "12.2 | 32.5 | 142.9 | 1.3 | 1.3 | 2.399", "14.0 | 34.1 | 180.6 | 1.7 | 1.7 | 2.448", "15.1 | 34.3 | 205.8 | 2.0 | 2.0 | 2.482", "17.5 | 33.1 | 256.8 | 2.7 | 2.7 | 2.56"]}, "tests_of_stability_r2SCAN": {"columns": ["strain_percent", "lowest_phonon", "stiffness_of_the_softest_long_wave_GPa"], "rows": ["14.0 | 3.76 THz at q = (0.5, 0, 0) | 47.2"]}, "path_PBEsol_strain_percent_and_stress_GPa": "0.0 0.0; 1.4 4.49; 3.5 11.1; 7.0 21.5; 10.5 30.1; 12.2 33.0; 14.0 34.6; 15.2 34.9; 17.5 33.7", "path_RPBE_strain_percent_and_stress_GPa": "0.0 0.0; 1.4 4.08; 3.5 10.1; 7.0 19.5; 10.5 27.1; 12.2 29.7; 14.0 31.0; 14.9 31.1; 16.2 30.6; 17.5 29.8", "at_the_highest_stress_r2SCAN": {"space_group": "Cm (8)", "stresses_xx_yy_zz_yz_xz_xy_GPa_tension_positive": [0.01, 0.0, 0.0, 0.0, 34.3, 0.0], "bonds_in_the_cell_with_their_lengths_unstrained_and_here_ang": ["1 W–C: 2.20 to 2.48", "2 W–C: 2.20 to 2.23", "2 W–C: 2.20 to 2.14", "1 W–C: 2.20 to 2.09"], "structure": {"cell_ang": [[0.382, 1.451, 2.572], [0.0, -2.902, 0.0], [2.846, 0.0, 0.0]], "atoms_ang": ["W 0.031 0.000 0.028", "C 1.519 -1.451 0.830"]}}, "run_times": ["r²SCAN relaxation of the crystal, in VASP (2 atoms): 256 s on 16 vCPUs (AMD EPYC).", "r²SCAN relaxations along the path, in VASP, 2 runs (2 atoms): 1,013 to 1,229 s each on 16 vCPUs (AMD EPYC).", "r²SCAN single point at the peak, and a trial of moments, in VASP (2 atoms): 584 s on 16 vCPUs (AMD EPYC).", "r²SCAN phonons and stiffness of the unstrained crystal, in VASP (32 atoms): 1,684 s on 32 vCPUs (Intel Xeon).", "r²SCAN phonons and stiffness of the strained crystal, in VASP (32 atoms): 7,414 s on 32 vCPUs (Intel Xeon).", "PBEsol relaxation of the crystal, in VASP (2 atoms): 64 s on 16 vCPUs (AMD EPYC).", "PBEsol relaxations along the path, in VASP (2 atoms): 725 s on 16 vCPUs (AMD EPYC).", "RPBE relaxation of the crystal, in VASP (2 atoms): 47 s on 16 vCPUs (AMD EPYC).", "RPBE relaxations along the path, in VASP (2 atoms): 1,073 s on 16 vCPUs (AMD EPYC)."]}